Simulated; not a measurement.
{"material": "P-6m2 TaN(10-11) on P2₁/m Y₂S₃(10-1)", "family": "metals on semiconductors and insulators", "design": {"substrate": "Y2S3", "film": "TaN P-6m2", "fit": 1}, "method": "One abrupt interface between two stoichiometric slabs in vacuum, at 0 K, with the film strained to the substrate. Indices are on the axes of each space group's standard setting. Each crystal was relaxed beforehand in r²SCAN+rVV10 in VASP. The learned potential PET-MAD ranked its faces and endings, and with D3 chose the arrangement, and but for magnetic metals and some other magnets set the film's thinning and inner displacements and each slab's far face, which DFT holds as they are. r²SCAN+rVV10 in our DFT code (PAW, 480 eV, dipole correction) relaxed up to 6 Å on each side of the interface, and the same atoms of each slab alone, for up to three pairs of endings. The values are those of the pair with the highest work of separation less the cost of its two cuts, which is the potential's less what the bare slabs gain in DFT. Band edges are those of the unstrained bulk crystals in HSE06, plus any spin–orbit shift from r²SCAN in VASP, lined up by the atoms' potentials in each slab's middle, and followed to the interface along any field there.", "check_against_measurements": {"summary": "The barriers were compared with published measurements on 249 pairs, whatever face was measured and with a pair's two barriers related by its measured gap, and were 0.45 eV off for electrons and 0.53 for holes (root mean square), with the largest misses on wide gaps. Their differences between two substrates under one metal beat predicting none, though for electrons only narrowly without the gaps of over 5 eV, but those between two metals on one substrate didn't: they were 0.44 eV off against 0.38, though 70% of those measured at 0.2 eV or more had the right sign. The works were compared with those of 62 pairs, mostly from liquid drops on ceramics or glass and then raised by 28% (the median by which the solid metals' calculated surface energies exceed their liquids' measured surface tensions), and were 0.76 J/m² too high on average, most of all on nitrides, SiC and diamond, and their differences were worse than predicting none (1.04 against 0.54 J/m²). The dipole is unchecked. Where two metals' barriers were calculated to differ by 0.65 eV or more, the measured difference was typically a third of that, so a ranking of metals is the calculation's, and may not hold in real contacts. The 25 electron barriers that were calculated at 0.6 eV or less, with 1.5 eV or more for holes, were 0.5 eV too low on average. About a fifth of the library was added after this comparison: most of its magnets, ordered alloys and semimetals, every crystal of over 24 atoms, and those with Pr, Nd or a noble gas. Eleven electron barriers with those metals, seven of them Cr's, were then 0.77 eV off, or 0.43 without Cr on BN, which was 2.2 eV too low. Three more were stopped unfinished.", "properties": {"electron barrier": {"bar": "missed, with an error in a change of substrate of 0.63 eV, against a bar of 0.40 and 1.31 for predicting no change", "least_change_taken_as_resolved": "0.65 eV"}, "hole barrier": {"bar": "missed, with an error in a change of substrate of 0.80 eV, against a bar of 0.40 and 1.71 for predicting no change", "least_change_taken_as_resolved": "0.8 eV"}}, "failed": {"a barrier's change between two metals on one substrate": "an error of 0.44 eV, against a bar of 0.40 and 0.38 for predicting no change", "work of separation": "an error in a change of 1.04 J/m², against a bar of 0.45 and 0.54 for predicting no change"}}, "known_limit": "Against measurements of liquid metals on crystals with a gap, this method's works of separation did worse than predicting no change. They are those of ideal, clean faces, and can be many times the measured ones, above all on diamond, SiC and nitrides.", "warnings": ["Only those faces of Y₂S₃ that have small cells were tried, so it may have one of lower energy.", "Nothing tests how far the two crystals would react in time, or whether this interface could be grown. Other faces, endings or oxygen contents can give very different values."], "caution": "Some of these results are doubtful; see the notes after them.", "substrate": {"formula": "Y2S3", "space_group": "P2_1/m", "lattice_lengths_A": [10.176, 4.015, 17.565], "face": "(10-1)", "cells_in_the_ending": 1, "outer_planes_before_relaxing": "YS, S at 0.5 Å, Y at 1.6 Å, YS₂ at 2.2 Å", "on_the_relaxed_bare_face": "each element's outermost atom lies at a depth of 0.0 Å for S and 0.3 Å for Y", "hse06_gap_eV": 2.34, "r2scan_rvv10_gap_without_spin_orbit_coupling_eV": 1.82, "spin_orbit_coupling_included": true, "bare_ionisation_energy_eV": 5.63, "bare_electron_affinity_eV": 3.29}, "film": {"formula": "TaN", "space_group": "P-6m2", "lattice_lengths_A": [2.931, 2.931, 2.881], "face": "(10-11)", "cells_in_the_ending": 1, "outer_planes_before_relaxing": "Ta, N at 0.3 Å, Ta at 1.9 Å, N at 2.2 Å", "on_the_relaxed_bare_face": "each element's outermost atom lies at a depth of 0.0 Å for Ta and 0.4 Å for N", "note": "The lattice lengths are the unstrained crystal's, and the bare levels the strained film's.", "bare_work_function_eV": 4.5}, "fit": "7 cells of TaN(10-11) on 1 of Y₂S₃(10-1), with [11-2-3] along [010], in 76.0 Å² and 158 atoms; the film is strained by +0.6% and −4.1% in the plane and +1.2% along its normal", "values": {"electron_barrier_eV": 0.03, "hole_barrier_eV": 2.31, "work_of_separation_J_per_m2": 2.27, "shortest_distance_across_A": 2.37, "interface_dipole_eV": 1.19}, "standard_errors": {"electron_barrier_eV": 0.2, "hole_barrier_eV": 0.2, "interface_dipole_eV": 0.2}, "definitions": {"electron_barrier_eV": "The substrate's conduction edge less the Fermi level.", "hole_barrier_eV": "The Fermi level less the substrate's valence edge.", "work_of_separation_J_per_m2": "The energy to part the interface into two relaxed slabs, with the film still strained.", "shortest_distance_across_A": "The shortest distance between an atom of the substrate and one of the film.", "interface_dipole_eV": "How far joining raises the film's levels against the substrate's, from where a common vacuum level puts them.", "standard_errors": "Rough allowances for tied endings, a field in a slab, charge in r²SCAN's bands or a semimetal's gap on the k-mesh. They aren't statistical, and leave out the method's own error."}, "search": ["the learned potential PET-MAD, with D3's dispersion, relaxed 32 placings of 2 pairs of endings, and has a work of separation of 2.21 J/m² for this one", "Y₂S₃ ends, before relaxing and in one cell of its face, in YS, S at 0.5 Å, Y at 1.6 Å, YS₂ at 2.2 Å", "TaN ends, before relaxing and in one cell of its face, in Ta, N at 0.3 Å, Ta at 1.9 Å, N at 2.2 Å"], "other_endings": ["in the same DFT with Y₂S₃ ending in S, Y at 0.7 Å, YS at 1.6 Å, S at 2.3 Å (the cut goes through a plane of S₂, and leaves it partly filled, with S), which ranks 0.90 J/m² behind: electron barrier 0.77 eV, hole barrier 1.57 eV, dipole +0.39 eV and work of separation 1.25 J/m², with a bare ionisation energy of 5.69 eV for Y₂S₃ and Ta–S nearest across (its joined cell's furthest atom, of S, moved 0.97 Å)"], "bonding": "shortest distance across 2.37 Å (Ta–S, the film's atom first); contacts within 1.17 times their covalent radii and 0.7 Å of both atoms' shortest: Ta–S 11.8 per nm² at 2.37–3.00 Å, Ta–Y 1.3 per nm² at 3.08 Å", "structure": {"cell_A": [[4.015, 0.0, 0.0], [0.0, 18.925, 0.0], [0.0, 0.0, 46.08]], "symbols": "S Y S Y S S Y S Y S S S Y Y S S Y Y S S S Y S Y S S Y S Y S S Y S Y S S Y S Y S S S Y Y S S Y Y S S S Y S Y S S Y S Y S N Ta N Ta N Ta N Ta N Ta N Ta N Ta N Ta N Ta N Ta N Ta N Ta N Ta N Ta N Ta N Ta N Ta N Ta N Ta N Ta N Ta N Ta N Ta N Ta N Ta N Ta N Ta N Ta N Ta N Ta N Ta N Ta N Ta N Ta N Ta N Ta N Ta N Ta N Ta N Ta N Ta N Ta N Ta N Ta N Ta N Ta N Ta N Ta N Ta", "substrate_atoms": 60, "positions_from_the_learned_potential_A": [[1.0, 8.21, 7.1], [1.0, 5.6, 7.4], [1.01, 2.93, 7.24], [3.01, 9.57, 8.45], [3.01, 5.48, 8.93], [1.0, 11.36, 8.78], [3.01, 2.66, 9.06], [1.01, 16.11, 9.94], [1.0, 13.51, 10.48], [1.0, 3.48, 10.8], [3.01, 8.26, 10.82], [3.01, 0.63, 11.0], [3.01, 5.32, 11.66], [3.01, 16.86, 11.59], [3.01, 14.17, 12.02], [1.0, 11.51, 12.38], [1.0, 8.86, 12.5], [1.01, 1.39, 12.74], [1.0, 6.22, 13.14], [1.0, 17.56, 13.5], [3.01, 3.36, 13.54], [3.01, 12.32, 13.97], [3.01, 9.43, 14.39], [1.0, 4.34, 15.25], [3.01, 14.82, 15.29], [1.0, 1.39, 15.54], [1.0, 16.45, 16.0], [1.0, 12.08, 16.07], [1.0, 9.36, 16.37], [1.0, 6.74, 16.57], [3.01, 4.09, 17.08], [3.01, 1.47, 17.28], [3.01, 17.67, 17.57], [3.01, 13.31, 17.65], [3.01, 9.44, 18.1], [1.0, 14.94, 18.36], [3.01, 6.49, 18.4], [1.0, 1.4, 19.26], [1.0, 17.44, 19.68], [1.0, 7.47, 20.1], [3.01, 12.19, 20.15], [3.08, 4.53, 20.29], [3.02, 9.34, 20.75], [3.01, 2.05, 21.04], [2.9, 18.3, 21.65], [0.57, 15.4, 22.07], [1.02, 12.79, 21.88], [1.09, 5.39, 21.86], [1.0, 10.22, 22.33], [1.04, 2.77, 22.84], [3.14, 7.09, 22.62], [2.48, 15.46, 23.99], [2.43, 12.88, 24.4], [1.23, 8.22, 23.95], [0.4, 16.93, 25.17], [0.91, 5.76, 25.1], [0.89, 0.09, 23.53], [3.28, 9.0, 25.4], [3.06, 3.76, 24.64], [2.92, 0.93, 25.2], [0.3, 6.02, 38.98], [3.52, 4.11, 38.72], [2.43, 5.27, 37.12], [0.39, 6.04, 36.82], [0.48, 4.51, 35.19], [2.47, 5.28, 34.89], [2.56, 3.75, 33.3], [0.53, 4.52, 32.97], [3.5, 5.7, 31.4], [2.61, 3.76, 31.07], [1.57, 4.93, 29.5], [3.54, 5.71, 29.14], [3.65, 4.16, 27.63], [2.72, 2.25, 27.25], [3.16, 8.72, 38.98], [2.37, 6.81, 38.72], [1.28, 7.98, 37.12], [3.25, 8.75, 36.82], [3.35, 7.21, 35.19], [1.32, 7.99, 34.89], [1.42, 6.45, 33.3], [3.39, 7.22, 32.97], [2.35, 8.4, 31.39], [1.46, 6.47, 31.06], [0.42, 7.65, 29.47], [2.39, 8.41, 29.11], [2.51, 6.85, 27.61], [1.59, 4.9, 27.26], [2.02, 11.43, 38.98], [1.22, 9.51, 38.72], [0.13, 10.68, 37.12], [2.11, 11.45, 36.82], [2.2, 9.92, 35.19], [0.17, 10.69, 34.89], [0.27, 9.16, 33.3], [2.25, 9.93, 32.97], [1.21, 11.11, 31.38], [0.31, 9.18, 31.05], [3.3, 10.36, 29.47], [1.26, 11.14, 29.11], [1.36, 9.6, 27.64], [0.43, 7.62, 27.16], [0.87, 14.13, 38.98], [0.08, 12.22, 38.72], [3.0, 13.38, 37.12], [0.96, 14.15, 36.82], [1.06, 12.62, 35.19], [3.04, 13.39, 34.89], [3.14, 11.86, 33.3], [1.1, 12.63, 32.97], [0.06, 13.81, 31.37], [3.18, 11.89, 31.05], [2.16, 13.07, 29.44], [0.1, 13.81, 29.06], [0.26, 12.32, 27.49], [3.33, 10.42, 27.28], [3.74, 16.83, 38.98], [2.94, 14.92, 38.72], [1.85, 16.09, 37.12], [3.83, 16.86, 36.82], [3.92, 15.32, 35.19], [1.89, 16.1, 34.89], [1.99, 14.56, 33.3], [3.97, 15.33, 32.97], [2.93, 16.5, 31.38], [2.04, 14.57, 31.04], [1.02, 15.74, 29.44], [2.99, 16.52, 29.09], [3.12, 15.0, 27.54], [2.15, 13.09, 26.98], [2.59, 0.61, 38.98], [1.8, 17.62, 38.72], [0.71, 18.79, 37.12], [2.68, 0.64, 36.82], [2.78, 18.03, 35.19], [0.75, 18.8, 34.89], [0.84, 17.27, 33.3], [2.82, 18.04, 32.97], [1.78, 0.28, 31.39], [0.89, 17.27, 31.05], [3.88, 18.45, 29.46], [1.83, 0.27, 29.12], [1.98, 17.7, 27.59], [1.07, 15.75, 27.2], [1.44, 3.32, 38.98], [0.65, 1.4, 38.72], [3.58, 2.57, 37.12], [1.53, 3.34, 36.82], [1.63, 1.81, 35.19], [3.61, 2.58, 34.89], [3.71, 1.05, 33.3], [1.67, 1.82, 32.97], [0.63, 2.98, 31.4], [3.76, 1.05, 31.06], [2.72, 2.22, 29.5], [0.67, 2.99, 29.15], [0.79, 1.47, 27.63], [3.93, 18.48, 27.13]], "relaxed_positions_A": [[1.0, 8.21, 7.1], [1.0, 5.6, 7.4], [1.01, 2.93, 7.24], [3.01, 9.57, 8.45], [3.01, 5.48, 8.93], [1.0, 11.36, 8.78], [3.01, 2.66, 9.06], [1.01, 16.11, 9.94], [1.0, 13.51, 10.48], [1.0, 3.48, 10.8], [3.01, 8.26, 10.82], [3.01, 0.63, 11.0], [3.01, 5.32, 11.66], [3.01, 16.86, 11.59], [3.01, 14.17, 12.02], [1.0, 11.51, 12.38], [1.0, 8.86, 12.5], [1.01, 1.39, 12.74], [1.0, 6.22, 13.14], [1.0, 17.56, 13.5], [3.01, 3.36, 13.54], [3.01, 12.32, 13.97], [3.01, 9.43, 14.39], [1.0, 4.34, 15.25], [3.01, 14.82, 15.29], [1.0, 1.39, 15.54], [1.0, 16.45, 16.0], [1.0, 12.08, 16.07], [1.0, 9.36, 16.37], [1.0, 6.74, 16.57], [3.01, 4.09, 17.08], [3.01, 1.47, 17.28], [3.01, 17.67, 17.57], [3.01, 13.31, 17.65], [3.01, 9.44, 18.1], [1.0, 14.94, 18.36], [3.01, 6.49, 18.4], [1.0, 1.4, 19.26], [1.0, 17.44, 19.68], [1.0, 7.47, 20.1], [3.01, 12.19, 20.15], [3.08, 4.54, 20.24], [3.03, 9.35, 20.74], [3.03, 2.08, 21.01], [2.91, 18.31, 21.64], [0.68, 15.41, 22.12], [0.99, 12.78, 21.95], [1.09, 5.35, 21.86], [1.02, 10.2, 22.32], [1.04, 2.74, 22.82], [3.15, 7.09, 22.61], [2.54, 15.38, 24.06], [2.56, 12.8, 24.32], [1.23, 8.2, 23.93], [0.47, 16.94, 25.19], [0.97, 5.66, 25.05], [0.88, 0.09, 23.49], [3.29, 8.97, 25.42], [3.06, 3.67, 24.59], [2.91, 0.91, 25.21], [0.31, 6.02, 39.03], [3.53, 4.11, 38.78], [2.44, 5.28, 37.18], [0.4, 6.05, 36.87], [0.5, 4.52, 35.24], [2.48, 5.29, 34.95], [2.58, 3.76, 33.35], [0.54, 4.53, 33.03], [3.5, 5.7, 31.43], [2.61, 3.76, 31.12], [1.56, 4.92, 29.53], [3.52, 5.7, 29.18], [3.64, 4.15, 27.67], [2.71, 2.24, 27.29], [3.18, 8.73, 39.03], [2.38, 6.82, 38.78], [1.29, 7.98, 37.18], [3.27, 8.75, 36.87], [3.36, 7.22, 35.24], [1.33, 7.99, 34.95], [1.43, 6.46, 33.35], [3.41, 7.23, 33.03], [2.35, 8.41, 31.42], [1.46, 6.47, 31.11], [0.41, 7.65, 29.49], [2.37, 8.42, 29.16], [2.49, 6.85, 27.66], [1.57, 4.88, 27.3], [2.03, 11.43, 39.03], [1.24, 9.52, 38.78], [0.15, 10.68, 37.18], [2.12, 11.45, 36.87], [2.22, 9.92, 35.24], [0.19, 10.69, 34.95], [0.28, 9.16, 33.35], [2.26, 9.93, 33.03], [1.21, 11.11, 31.42], [0.31, 9.18, 31.1], [3.29, 10.36, 29.49], [1.25, 11.15, 29.15], [1.35, 9.59, 27.67], [0.42, 7.62, 27.26], [0.88, 14.14, 39.03], [0.09, 12.22, 38.78], [3.02, 13.39, 37.18], [0.97, 14.16, 36.87], [1.07, 12.63, 35.24], [3.05, 13.4, 34.95], [3.15, 11.87, 33.35], [1.11, 12.64, 33.03], [0.07, 13.81, 31.42], [3.19, 11.89, 31.09], [2.15, 13.06, 29.5], [0.1, 13.81, 29.12], [0.26, 12.34, 27.53], [3.31, 10.42, 27.3], [3.75, 16.84, 39.03], [2.96, 14.93, 38.78], [1.87, 16.09, 37.18], [3.84, 16.86, 36.87], [3.94, 15.33, 35.24], [1.91, 16.1, 34.95], [2.0, 14.57, 33.35], [3.98, 15.34, 33.03], [2.94, 16.51, 31.42], [2.05, 14.57, 31.09], [1.02, 15.73, 29.5], [2.99, 16.51, 29.15], [3.14, 14.99, 27.62], [2.17, 13.12, 27.02], [2.6, 0.62, 39.03], [1.81, 17.63, 38.78], [0.72, 18.8, 37.18], [2.69, 0.64, 36.87], [2.79, 18.03, 35.24], [0.76, 18.8, 34.95], [0.86, 17.27, 33.35], [2.83, 18.04, 33.03], [1.78, 0.28, 31.43], [0.9, 17.27, 31.1], [3.87, 18.44, 29.49], [1.82, 0.28, 29.17], [1.98, 17.69, 27.64], [1.06, 15.73, 27.24], [1.46, 3.32, 39.03], [0.66, 1.41, 38.78], [3.59, 2.57, 37.18], [1.55, 3.34, 36.87], [1.64, 1.81, 35.24], [3.63, 2.58, 34.95], [3.72, 1.05, 33.35], [1.69, 1.82, 33.03], [0.63, 2.99, 31.44], [3.76, 1.05, 31.11], [2.7, 2.22, 29.53], [0.66, 2.98, 29.2], [0.78, 1.46, 27.68], [3.91, 18.48, 27.2]], "largest_force_eV_per_A": 0.075}, "notes_on_the_results": {"warnings": ["The Fermi level has reached r²SCAN's own conduction band, whose carriers hold it back, so the barriers are less sure. The edges are read just behind the relaxed atoms.", "The joined cell has rearranged, moving an atom of Y in Y₂S₃ by 2.7 Å, and another search could end elsewhere."]}, "run_times": ["structure search with the learned potential PET-MAD and D3 (158 atoms): 382 s on 16 vCPUs (AMD EPYC).", "r²SCAN+rVV10 potentials and edges of a bulk crystal in our DFT code (30 atoms): 10 s on 16 vCPUs (AMD EPYC).", "HSE06 band edges of a bulk crystal in our DFT code (30 atoms): 9 s on 60 vCPUs (AMD EPYC).", "r²SCAN+rVV10 relaxation of a slab in our DFT code, 5 runs (60 to 158 atoms): 51 to 1,131 s each on 16 vCPUs (AMD EPYC, Intel Xeon).", "r²SCAN+rVV10 single point of a slab in our DFT code, 5 runs (60 to 158 atoms): 36 to 399 s each on 16 vCPUs (AMD EPYC, Intel Xeon)."]}